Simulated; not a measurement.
{"series": "Adsorption of NHx on bare monoclinic HfO₂(001)", "what_changes": "the number of H", "about": "These values are gathered from the members' own records, and the series may have further members that aren't given here. A pair of members is compared in the methods that have both. The methods disagree on it if two put it in opposite orders, each by more than any stated margin, and it's otherwise too close to tell if one is within that margin. Signs are counted likewise. A percentage is null where the mean size is within the margin. Agreement between methods doesn't show that they're right.", "quantities": [{"quantity": "adsorption energy, in eV", "methods_and_checks": ["Plane-wave PAW DFT, with one adsorbate in a periodic slab's cell. A learned potential proposed the poses, r²SCAN+rVV10 relaxed the best, and the other functionals took its lowest structure, which they relaxed again on metals and left as it was elsewhere, so another form may be lower in them. Each value is for the lowest structure found in which the adsorbate stays whole, counted from the clean slab and the free adsorbate, and is negative for binding. A member that reacted in every start, or in effect in its lowest structure, is missing. Reactions weren't searched for and no barrier was calculated, so a member with no remark on a lower product may be only metastable too. Members can also differ in their cell, as each one's coverage shows, and unlike surfaces in their slab's thickness and in how fully they're ended."], "members": [{"member": "N", "note": "0.9 per nm²; N bonded to the surface's Hf at 2.23 Å, with 1 Hf–O bond of the slab opened; counted from a metastable form of the clean slab; its class is unchecked against measurements", "r²SCAN+rVV10": -2.54, "rev-vdW-DF2": -2.75, "RPBE-D3": -2.47, "HSE06-D3": -2.59, "ωB97M-V": -2.42}, {"member": "NH2", "note": "0.9 per nm²; N bonded to the surface's Hf at 2.31 Å; counted from a metastable form of the clean slab; its class is unchecked against measurements", "r²SCAN+rVV10": -1.8, "rev-vdW-DF2": -1.83, "RPBE-D3": -1.55, "HSE06-D3": -1.63, "ωB97M-V": -1.52}, {"member": "NH3", "note": "0.9 per nm²; N bonded to the surface's Hf at 2.35 Å, hydrogen-bonded; counted from a metastable form of the clean slab", "r²SCAN+rVV10": -1.64, "rev-vdW-DF2": -1.45, "RPBE-D3": -1.32, "HSE06-D3": -1.58, "ωB97M-V": -1.63}], "agreement": {"margin": 0.05, "all methods": {"on_each_member's_sign": {"agree": 3, "disagree": 0}, "on_each_pair's_order": {"agree": 2, "disagree": 1}}, "rev-vdW-DF2 against r²SCAN+rVV10": {"on_each_member's_sign": {"agree": 3, "disagree": 0}, "on_each_pair's_order": {"agree": 3, "disagree": 0}, "mean_difference": -0.0167, "mean_absolute_difference_as_percent_of_the_mean_size": 7.2, "mean_absolute_difference_in_changes_between_members_as_percent_of_their_mean_size": 44.4}, "RPBE-D3 against r²SCAN+rVV10": {"on_each_member's_sign": {"agree": 3, "disagree": 0}, "on_each_pair's_order": {"agree": 3, "disagree": 0}, "mean_difference": 0.213, "mean_absolute_difference_as_percent_of_the_mean_size": 10.7, "mean_absolute_difference_in_changes_between_members_as_percent_of_their_mean_size": 27.8}, "HSE06-D3 against r²SCAN+rVV10": {"on_each_member's_sign": {"agree": 3, "disagree": 0}, "on_each_pair's_order": {"agree": 2, "disagree": 0, "too_close_to_tell": 1}, "mean_difference": 0.06, "mean_absolute_difference_as_percent_of_the_mean_size": 4.7, "mean_absolute_difference_in_changes_between_members_as_percent_of_their_mean_size": 24.4}, "ωB97M-V against r²SCAN+rVV10": {"on_each_member's_sign": {"agree": 3, "disagree": 0}, "on_each_pair's_order": {"agree": 2, "disagree": 1}, "mean_difference": 0.137, "mean_absolute_difference_as_percent_of_the_mean_size": 6.9, "mean_absolute_difference_in_changes_between_members_as_percent_of_their_mean_size": 30.0}}}]}